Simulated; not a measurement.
{"material": "Fm-3m BaO(100) on P6₃/m Si₃N₄(10-10)", "family": "junctions of semiconductors and insulators", "design": {"substrate": "Si3N4", "film": "BaO", "fit": 1}, "method": "One abrupt interface between two stoichiometric slabs in vacuum, at 0 K, with the film strained to the substrate. The bulk runs that line the slabs up are on that build too, but HSE06's edges are from an earlier one, and keep the places that they have there against the middle of r²SCAN+rVV10's gap. Indices are on the axes of each space group's standard setting. Each crystal was relaxed beforehand in r²SCAN+rVV10 in VASP. The learned potential PET-MAD ranked its faces and endings, and with D3 chose the arrangement, and but for magnetic metals and some other magnets set the film's thinning and inner displacements and each slab's far face, which DFT holds as they are. On earlier builds of our DFT code (PAW, 480 eV, dipole correction), r²SCAN+rVV10 first relaxed up to 6 Å on each side of the interface, and the same atoms of each slab alone, for up to three pairs of endings. The values are those of the pair with the highest work of separation less the cost of its two cuts, which is the potential's less what the bare slabs gain in DFT. Band edges are those of the unstrained bulk crystals in HSE06, plus any spin–orbit shift, lined up by the atoms' potentials in each slab's middle, and followed to the interface along any field there. The spin–orbit shifts of BaO are from r²SCAN in VASP.", "check_against_measurements": {"summary": "The valence offsets were compared with published measurements on 103 pairs, whatever face was measured, and the conduction offsets on 40, many of them derived from measured gaps. They were 0.91 and 0.93 eV off (root mean square). Half of the valence offsets were within 0.38 eV, but 19 missed by over 1 eV, and the worst by 3.9 eV. Sorted afterwards, those with a face that is said to be made neutral by a partly filled plane, or with a warning of a field, did no better than predicting no change, and those with a gap of over 6 eV were about 1.2 eV off. The work and the dipole are unchecked. About a fifth of the library was added after this comparison: most of its magnets, ordered alloys and semimetals, every crystal of over 24 atoms, and those with Pr, Nd or a noble gas.", "properties": {"valence offset": {"bar": "missed, with a mean error in a change of 0.92 eV, against a bar of 0.35 and 1.76 for predicting no change", "least_change_taken_as_resolved": "0.95 eV"}, "conduction offset": {"bar": "missed, with a mean error in a change of 0.70 eV, against a bar of 0.35 and 1.42 for predicting no change", "least_change_taken_as_resolved": "0.95 eV"}}}, "known_limit": "Our DFT code often warns that a k-mesh, which is shifted off Γ, lacks the crystal's symmetry. For 107 bulk crystals with that warning, the HSE06 gaps were within 0.1 eV of VASP's. Its effect on the slabs is untested.", "warnings": ["Nothing tests how far the two crystals would react in time, or whether this interface could be grown. Other faces, endings or oxygen contents can give very different values."], "caution": "Some of these results are doubtful; see the notes after them.", "substrate": {"formula": "Si3N4", "space_group": "P6_3/m", "lattice_lengths_A": [7.597, 7.597, 2.903], "face": "(10-10)", "cells_in_the_ending": 1, "outer_planes_before_relaxing": "Si, N₃ at 0.6 Å, Si at 1.1 Å, Si at 1.5 Å", "on_the_relaxed_bare_face": "each element's outermost atom lies at a depth of 0.0 Å for N and 0.1 Å for Si", "hse06_gap_eV": 5.78, "r2scan_rvv10_gap_without_spin_orbit_coupling_eV": 4.97, "spin_orbit_coupling_included": false, "bare_ionisation_energy_eV": 7.5, "bare_electron_affinity_eV": 1.71}, "film": {"formula": "BaO", "space_group": "Fm-3m", "lattice_lengths_A": [5.516, 5.516, 5.516], "face": "(100)", "cells_in_the_ending": 1, "outer_planes_before_relaxing": "BaO, BaO at 2.8 Å", "on_the_relaxed_bare_face": "each element's outermost atom lies at a depth of 0.0 Å for Ba and 0.2 Å for O", "note": "The lattice lengths are the unstrained crystal's, and the bare levels the strained film's.", "hse06_gap_eV": 3.23, "r2scan_rvv10_gap_without_spin_orbit_coupling_eV": 2.27, "spin_orbit_coupling_included": true, "bare_ionisation_energy_eV": 3.89, "bare_electron_affinity_eV": 0.66}, "fit": "6 cells of BaO(100) on 4 of Si₃N₄(10-10), with [011] along [1-210], in 88.2 Å² and 252 atoms; the film is strained by −0.8% and −2.6% in the plane and +1.4% along its normal", "values": {"valence_offset_eV": -0.28, "conduction_offset_eV": -2.84, "work_of_separation_J_per_m2": 2.56, "shortest_distance_across_A": 1.64, "interface_dipole_eV": -3.89, "alignment": "staggered (type II), with the lower conduction edge in BaO and the higher valence edge in Si₃N₄"}, "standard_errors": {}, "definitions": {"valence_offset_eV": "The film's valence edge less the substrate's.", "conduction_offset_eV": "The film's conduction edge less the substrate's.", "work_of_separation_J_per_m2": "The energy to part the interface into two relaxed slabs, with the film still strained.", "shortest_distance_across_A": "The shortest distance between an atom of the substrate and one of the film.", "interface_dipole_eV": "How far joining raises the film's levels against the substrate's, from where a common vacuum level puts them."}, "search": ["the learned potential PET-MAD, with D3's dispersion, relaxed 32 placings, and has a work of separation of 2.65 J/m² for this one", "Si₃N₄ ends, before relaxing and in one cell of its face, in Si, N₃ at 0.6 Å, Si at 1.1 Å, Si at 1.5 Å", "BaO ends, before relaxing and in one cell of its face, in BaO, BaO at 2.8 Å"], "other_endings": [], "bonding": "shortest distance across 1.64 Å (O–Si, the film's atom first); contacts within 1.17 times their covalent radii and 0.7 Å of both atoms' shortest: O–Si 3.4 per nm² at 1.64–1.65 Å, Ba–N 10.2 per nm² at 2.60–3.07 Å, Ba–Si 2.3 per nm² at 3.52 Å", "structure": {"cell_A": [[0.0, 7.597, 0.0], [-11.611, 0.0, 0.0], [0.0, 0.0, 50.4]], "symbols": "Si N N N Si Si N N Si Si N N N Si Si N N N Si Si N N Si Si N N N Si Si N N N Si Si N N Si Si N N N Si Si N N N Si Si N N Si Si N N N Si Si N N N Si Si N N Si Si N N N Si Si N N N Si Si N N Si Si N N N Si Si N N N Si Si N N Si Si N N N Si Si N N N Si Si N N Si Si N N N Si Si N N N Si Si N N Si Si N N N Si Si N N N Si Si N N Si Si N N N Si Si N N N Si Si N N Si Si N N N Si Si N N N Si Si N N Si Si N N N Si Ba O Ba O Ba O Ba O Ba O Ba O Ba O Ba O Ba O Ba O Ba O Ba O Ba O Ba O Ba O Ba O Ba O Ba O Ba O Ba O Ba O Ba O Ba O Ba O Ba O Ba O Ba O Ba O Ba O Ba O Ba O Ba O Ba O Ba O Ba O Ba O Ba O Ba O Ba O Ba O Ba O Ba O", "substrate_atoms": 168, "positions_from_the_learned_potential_A": [[-7.98, 7.37, 6.77], [-6.53, 3.79, 6.59], [-6.53, 6.57, 6.71], [-7.98, 1.39, 6.89], [-6.53, 2.33, 7.3], [-6.53, 5.01, 7.66], [-7.98, 5.27, 8.62], [-6.53, 2.35, 9.05], [-7.98, 2.41, 9.99], [-7.98, 5.4, 10.35], [-6.53, 6.23, 10.8], [-7.98, 1.01, 11.01], [-7.98, 3.8, 11.02], [-6.53, 0.22, 11.51], [-7.98, 3.58, 12.74], [-6.53, 7.6, 13.22], [-6.53, 2.78, 13.24], [-7.98, 5.17, 13.44], [-6.53, 6.0, 13.89], [-6.53, 1.38, 14.26], [-7.98, 1.41, 15.21], [-6.53, 6.19, 15.61], [-7.98, 6.22, 16.56], [-7.98, 1.59, 16.94], [-6.53, 2.43, 17.39], [-7.98, 4.82, 17.59], [-7.98, 0.0, 17.61], [-6.53, 4.01, 18.09], [-7.98, 7.38, 19.32], [-6.53, 3.82, 19.8], [-6.53, 6.59, 19.84], [-7.99, 1.38, 19.96], [-6.55, 2.21, 20.42], [-6.54, 5.18, 20.87], [-7.99, 5.25, 21.83], [-6.56, 2.35, 22.12], [-7.98, 2.37, 23.14], [-8.01, 5.2, 23.58], [-6.54, 6.02, 24.13], [-7.92, 0.89, 24.14], [-7.99, 3.66, 24.19], [-6.43, 0.08, 24.55], [-5.08, 7.37, 6.77], [-3.63, 3.79, 6.59], [-3.63, 6.57, 6.71], [-5.08, 1.39, 6.89], [-3.63, 2.33, 7.3], [-3.63, 5.01, 7.66], [-5.08, 5.27, 8.62], [-3.63, 2.35, 9.05], [-5.08, 2.41, 9.99], [-5.08, 5.4, 10.35], [-3.63, 6.23, 10.8], [-5.08, 1.01, 11.01], [-5.08, 3.8, 11.02], [-3.63, 0.22, 11.51], [-5.08, 3.58, 12.74], [-3.63, 7.6, 13.22], [-3.63, 2.78, 13.24], [-5.08, 5.17, 13.44], [-3.63, 6.0, 13.89], [-3.63, 1.38, 14.26], [-5.08, 1.41, 15.21], [-3.63, 6.19, 15.61], [-5.08, 6.22, 16.56], [-5.08, 1.59, 16.94], [-3.63, 2.43, 17.39], [-5.08, 4.82, 17.59], [-5.08, 0.0, 17.61], [-3.63, 4.01, 18.09], [-5.08, 7.38, 19.32], [-3.63, 3.82, 19.79], [-3.63, 6.59, 19.88], [-5.08, 1.39, 19.96], [-3.63, 2.21, 20.39], [-3.63, 5.16, 20.89], [-5.09, 5.2, 21.85], [-3.63, 2.37, 22.09], [-5.1, 2.4, 23.02], [-5.14, 5.07, 23.62], [-3.63, 5.96, 24.07], [-5.06, 0.78, 23.73], [-5.09, 3.53, 24.23], [-3.63, 7.57, 23.69], [-2.18, 7.37, 6.77], [-0.72, 3.79, 6.59], [-0.73, 6.57, 6.71], [-2.18, 1.39, 6.89], [-0.73, 2.33, 7.3], [-0.73, 5.01, 7.66], [-2.18, 5.27, 8.62], [-0.73, 2.35, 9.05], [-2.18, 2.41, 9.99], [-2.18, 5.4, 10.35], [-0.73, 6.23, 10.8], [-2.18, 1.01, 11.01], [-2.18, 3.8, 11.02], [-0.73, 0.22, 11.51], [-2.18, 3.58, 12.74], [-0.73, 7.6, 13.22], [-0.73, 2.78, 13.24], [-2.18, 5.17, 13.44], [-0.73, 6.0, 13.89], [-0.73, 1.38, 14.26], [-2.18, 1.41, 15.21], [-0.73, 6.19, 15.61], [-2.18, 6.22, 16.56], [-2.18, 1.59, 16.94], [-0.73, 2.43, 17.39], [-2.18, 4.82, 17.59], [-2.18, 0.0, 17.61], [-0.73, 4.01, 18.09], [-2.18, 7.38, 19.32], [-0.72, 3.82, 19.8], [-0.73, 6.59, 19.84], [-2.17, 1.39, 19.96], [-0.71, 2.21, 20.42], [-0.71, 5.18, 20.87], [-2.17, 5.2, 21.85], [-0.69, 2.35, 22.12], [-2.16, 2.4, 23.01], [-2.11, 5.08, 23.62], [-0.72, 6.02, 24.13], [-2.19, 0.78, 23.74], [-2.17, 3.53, 24.23], [-0.82, 0.08, 24.55], [-10.89, 7.37, 6.77], [-9.43, 3.79, 6.59], [-9.44, 6.57, 6.71], [-10.89, 1.39, 6.89], [-9.43, 2.33, 7.3], [-9.43, 5.01, 7.66], [-10.88, 5.27, 8.62], [-9.43, 2.35, 9.05], [-10.88, 2.41, 9.99], [-10.89, 5.4, 10.35], [-9.44, 6.23, 10.8], [-10.89, 1.01, 11.01], [-10.89, 3.8, 11.02], [-9.43, 0.22, 11.51], [-10.89, 3.58, 12.74], [-9.43, 7.6, 13.22], [-9.43, 2.78, 13.24], [-10.89, 5.17, 13.44], [-9.43, 6.0, 13.89], [-9.43, 1.38, 14.26], [-10.89, 1.41, 15.21], [-9.43, 6.19, 15.61], [-10.89, 6.22, 16.56], [-10.89, 1.59, 16.94], [-9.43, 2.43, 17.39], [-10.89, 4.82, 17.59], [-10.89, 0.0, 17.61], [-9.43, 4.01, 18.09], [-10.89, 7.38, 19.32], [-9.43, 3.81, 19.81], [-9.43, 6.58, 19.82], [-10.88, 1.38, 19.96], [-9.43, 2.2, 20.46], [-9.43, 5.19, 20.86], [-10.87, 5.25, 21.83], [-9.43, 2.26, 22.18], [-10.88, 2.38, 23.14], [-10.86, 5.21, 23.59], [-9.43, 6.1, 24.15], [-10.94, 0.89, 24.14], [-10.88, 3.66, 24.19], [-9.43, 0.15, 24.69], [-11.36, 2.29, 43.81], [-1.69, 4.19, 43.65], [-1.69, 4.2, 41.04], [-11.37, 2.3, 41.1], [-11.36, 2.29, 38.23], [-1.69, 4.19, 38.23], [-1.69, 4.19, 35.43], [-11.36, 2.29, 35.43], [-11.36, 2.29, 32.63], [-1.69, 4.19, 32.63], [-1.71, 4.11, 29.82], [-11.39, 2.23, 29.91], [-3.61, 2.66, 26.24], [-1.83, 4.3, 27.3], [-7.49, 2.29, 43.81], [-9.43, 4.19, 43.65], [-9.43, 4.2, 41.04], [-7.5, 2.3, 41.1], [-7.49, 2.29, 38.23], [-9.43, 4.19, 38.23], [-9.43, 4.19, 35.43], [-7.49, 2.29, 35.43], [-7.49, 2.29, 32.63], [-9.43, 4.19, 32.63], [-9.43, 4.12, 29.89], [-7.47, 2.23, 29.91], [-11.37, 2.54, 26.49], [-9.43, 4.04, 27.38], [-3.62, 2.29, 43.81], [-5.56, 4.19, 43.65], [-5.56, 4.2, 41.04], [-3.63, 2.3, 41.1], [-3.62, 2.29, 38.23], [-5.56, 4.19, 38.23], [-5.56, 4.19, 35.43], [-3.62, 2.29, 35.43], [-3.62, 2.29, 32.63], [-5.56, 4.19, 32.63], [-5.53, 4.11, 29.82], [-3.62, 2.19, 29.96], [-7.46, 2.55, 26.48], [-5.42, 4.31, 27.3], [-11.36, 6.09, 43.81], [-1.69, 0.39, 43.65], [-1.69, 0.4, 41.04], [-11.37, 6.1, 41.1], [-11.36, 6.09, 38.23], [-1.69, 0.39, 38.23], [-1.69, 0.39, 35.43], [-11.36, 6.09, 35.43], [-11.36, 6.09, 32.63], [-1.69, 0.39, 32.63], [-1.67, 0.41, 29.89], [-11.35, 6.15, 29.68], [-3.63, 6.07, 27.1], [-1.19, 0.25, 26.14], [-7.49, 6.09, 43.81], [-9.43, 0.39, 43.65], [-9.43, 0.4, 41.04], [-7.5, 6.1, 41.1], [-7.49, 6.09, 38.23], [-9.43, 0.39, 38.23], [-9.43, 0.39, 35.43], [-7.49, 6.09, 35.43], [-7.49, 6.09, 32.63], [-9.43, 0.39, 32.63], [-9.43, 0.44, 29.79], [-7.51, 6.15, 29.68], [-11.31, 5.81, 27.03], [-9.43, 0.25, 26.33], [-3.62, 6.09, 43.81], [-5.56, 0.39, 43.65], [-5.56, 0.4, 41.04], [-3.63, 6.1, 41.1], [-3.62, 6.09, 38.23], [-5.56, 0.39, 38.23], [-5.56, 0.39, 35.43], [-3.62, 6.09, 35.43], [-3.62, 6.09, 32.63], [-5.56, 0.39, 32.63], [-5.58, 0.42, 29.89], [-3.63, 6.18, 29.72], [-7.55, 5.82, 27.04], [-6.06, 0.25, 26.14]], "relaxed_positions_A": [[-7.98, 7.37, 6.77], [-6.53, 3.79, 6.59], [-6.53, 6.57, 6.71], [-7.98, 1.39, 6.89], [-6.53, 2.33, 7.3], [-6.53, 5.01, 7.66], [-7.98, 5.27, 8.62], [-6.53, 2.35, 9.05], [-7.98, 2.41, 9.99], [-7.98, 5.4, 10.35], [-6.53, 6.23, 10.8], [-7.98, 1.01, 11.01], [-7.98, 3.8, 11.02], [-6.53, 0.22, 11.51], [-7.98, 3.58, 12.74], [-6.53, 7.6, 13.22], [-6.53, 2.78, 13.24], [-7.98, 5.17, 13.44], [-6.53, 6.0, 13.89], [-6.53, 1.38, 14.26], [-7.98, 1.41, 15.21], [-6.53, 6.19, 15.61], [-7.98, 6.22, 16.56], [-7.98, 1.59, 16.94], [-6.53, 2.43, 17.39], [-7.98, 4.82, 17.59], [-7.98, 0.0, 17.61], [-6.53, 4.01, 18.09], [-7.98, 7.38, 19.32], [-6.53, 3.82, 19.8], [-6.53, 6.58, 19.84], [-7.99, 1.38, 19.96], [-6.55, 2.21, 20.42], [-6.54, 5.19, 20.88], [-7.99, 5.25, 21.83], [-6.56, 2.35, 22.13], [-7.99, 2.38, 23.15], [-8.01, 5.21, 23.59], [-6.53, 6.02, 24.15], [-7.92, 0.9, 24.17], [-7.99, 3.67, 24.2], [-6.43, 0.09, 24.57], [-5.08, 7.37, 6.77], [-3.63, 3.79, 6.59], [-3.63, 6.57, 6.71], [-5.08, 1.39, 6.89], [-3.63, 2.33, 7.3], [-3.63, 5.01, 7.66], [-5.08, 5.27, 8.62], [-3.63, 2.35, 9.05], [-5.08, 2.41, 9.99], [-5.08, 5.4, 10.35], [-3.63, 6.23, 10.8], [-5.08, 1.01, 11.01], [-5.08, 3.8, 11.02], [-3.63, 0.22, 11.51], [-5.08, 3.58, 12.74], [-3.63, 7.6, 13.22], [-3.63, 2.78, 13.24], [-5.08, 5.17, 13.44], [-3.63, 6.0, 13.89], [-3.63, 1.38, 14.26], [-5.08, 1.41, 15.21], [-3.63, 6.19, 15.61], [-5.08, 6.22, 16.56], [-5.08, 1.59, 16.94], [-3.63, 2.43, 17.39], [-5.08, 4.82, 17.59], [-5.08, 0.0, 17.61], [-3.63, 4.01, 18.09], [-5.08, 7.38, 19.32], [-3.63, 3.82, 19.8], [-3.63, 6.59, 19.87], [-5.09, 1.39, 19.96], [-3.63, 2.21, 20.39], [-3.63, 5.17, 20.89], [-5.09, 5.2, 21.86], [-3.63, 2.35, 22.1], [-5.1, 2.41, 23.03], [-5.14, 5.09, 23.62], [-3.63, 5.97, 24.08], [-5.06, 0.79, 23.77], [-5.09, 3.54, 24.24], [-3.63, 7.58, 23.68], [-2.18, 7.37, 6.77], [-0.72, 3.79, 6.59], [-0.73, 6.57, 6.71], [-2.18, 1.39, 6.89], [-0.73, 2.33, 7.3], [-0.73, 5.01, 7.66], [-2.18, 5.27, 8.62], [-0.73, 2.35, 9.05], [-2.18, 2.41, 9.99], [-2.18, 5.4, 10.35], [-0.73, 6.23, 10.8], [-2.18, 1.01, 11.01], [-2.18, 3.8, 11.02], [-0.73, 0.22, 11.51], [-2.18, 3.58, 12.74], [-0.73, 7.6, 13.22], [-0.73, 2.78, 13.24], [-2.18, 5.17, 13.44], [-0.73, 6.0, 13.89], [-0.73, 1.38, 14.26], [-2.18, 1.41, 15.21], [-0.73, 6.19, 15.61], [-2.18, 6.22, 16.56], [-2.18, 1.59, 16.94], [-0.73, 2.43, 17.39], [-2.18, 4.82, 17.59], [-2.18, 0.0, 17.61], [-0.73, 4.01, 18.09], [-2.18, 7.38, 19.32], [-0.73, 3.82, 19.8], [-0.73, 6.58, 19.84], [-2.17, 1.39, 19.96], [-0.71, 2.21, 20.42], [-0.71, 5.19, 20.88], [-2.17, 5.2, 21.86], [-0.69, 2.35, 22.13], [-2.16, 2.41, 23.03], [-2.12, 5.09, 23.62], [-0.72, 6.02, 24.15], [-2.2, 0.79, 23.77], [-2.16, 3.55, 24.24], [-0.83, 0.09, 24.57], [-10.89, 7.37, 6.77], [-9.43, 3.79, 6.59], [-9.44, 6.57, 6.71], [-10.89, 1.39, 6.89], [-9.43, 2.33, 7.3], [-9.43, 5.01, 7.66], [-10.88, 5.27, 8.62], [-9.43, 2.35, 9.05], [-10.88, 2.41, 9.99], [-10.89, 5.4, 10.35], [-9.44, 6.23, 10.8], [-10.89, 1.01, 11.01], [-10.89, 3.8, 11.02], [-9.43, 0.22, 11.51], [-10.89, 3.58, 12.74], [-9.43, 7.6, 13.22], [-9.43, 2.78, 13.24], [-10.89, 5.17, 13.44], [-9.43, 6.0, 13.89], [-9.43, 1.38, 14.26], [-10.89, 1.41, 15.21], [-9.43, 6.19, 15.61], [-10.89, 6.22, 16.56], [-10.89, 1.59, 16.94], [-9.43, 2.43, 17.39], [-10.89, 4.82, 17.59], [-10.89, 0.0, 17.61], [-9.43, 4.01, 18.09], [-10.89, 7.38, 19.32], [-9.43, 3.81, 19.82], [-9.43, 6.58, 19.83], [-10.88, 1.38, 19.96], [-9.43, 2.2, 20.46], [-9.43, 5.19, 20.87], [-10.88, 5.25, 21.84], [-9.43, 2.26, 22.19], [-10.88, 2.38, 23.15], [-10.86, 5.21, 23.59], [-9.43, 6.1, 24.17], [-10.94, 0.9, 24.17], [-10.88, 3.67, 24.21], [-9.43, 0.16, 24.7], [-11.36, 2.27, 43.81], [-1.69, 4.17, 43.65], [-1.69, 4.18, 41.04], [-11.37, 2.28, 41.1], [-11.36, 2.27, 38.23], [-1.69, 4.17, 38.23], [-1.69, 4.17, 35.43], [-11.36, 2.27, 35.43], [-11.36, 2.27, 32.63], [-1.69, 4.17, 32.63], [-1.72, 4.1, 29.83], [-11.39, 2.2, 29.95], [-3.62, 2.67, 26.23], [-1.84, 4.32, 27.32], [-7.49, 2.27, 43.81], [-9.43, 4.17, 43.65], [-9.43, 4.18, 41.04], [-7.5, 2.28, 41.1], [-7.49, 2.27, 38.23], [-9.43, 4.17, 38.23], [-9.43, 4.17, 35.43], [-7.49, 2.27, 35.43], [-7.49, 2.27, 32.63], [-9.43, 4.17, 32.63], [-9.43, 4.11, 29.9], [-7.47, 2.2, 29.95], [-11.38, 2.54, 26.49], [-9.43, 4.03, 27.41], [-3.62, 2.27, 43.81], [-5.56, 4.17, 43.65], [-5.56, 4.18, 41.04], [-3.63, 2.28, 41.1], [-3.62, 2.27, 38.23], [-5.56, 4.17, 38.23], [-5.56, 4.17, 35.43], [-3.62, 2.27, 35.43], [-3.62, 2.27, 32.63], [-5.56, 4.17, 32.63], [-5.53, 4.1, 29.83], [-3.62, 2.16, 29.97], [-7.47, 2.55, 26.49], [-5.41, 4.32, 27.32], [-11.36, 6.07, 43.81], [-1.69, 0.37, 43.65], [-1.69, 0.38, 41.04], [-11.37, 6.08, 41.1], [-11.36, 6.07, 38.23], [-1.69, 0.38, 38.23], [-1.69, 0.38, 35.43], [-11.36, 6.07, 35.43], [-11.36, 6.07, 32.63], [-1.69, 0.38, 32.63], [-1.67, 0.39, 29.87], [-11.35, 6.12, 29.71], [-3.63, 6.08, 27.09], [-1.19, 0.25, 26.17], [-7.49, 6.07, 43.81], [-9.43, 0.37, 43.65], [-9.43, 0.38, 41.04], [-7.5, 6.08, 41.1], [-7.49, 6.07, 38.23], [-9.43, 0.38, 38.23], [-9.43, 0.38, 35.43], [-7.49, 6.07, 35.43], [-7.49, 6.07, 32.63], [-9.43, 0.38, 32.63], [-9.43, 0.43, 29.74], [-7.51, 6.13, 29.71], [-11.31, 5.8, 27.03], [-9.43, 0.25, 26.35], [-3.62, 6.07, 43.81], [-5.56, 0.37, 43.65], [-5.56, 0.38, 41.04], [-3.63, 6.08, 41.1], [-3.62, 6.07, 38.23], [-5.56, 0.38, 38.23], [-5.56, 0.38, 35.43], [-3.62, 6.07, 35.43], [-3.62, 6.07, 32.63], [-5.56, 0.38, 32.63], [-5.58, 0.39, 29.87], [-3.62, 6.16, 29.75], [-7.55, 5.81, 27.04], [-6.06, 0.25, 26.17]], "largest_force_eV_per_A": 0.075}, "notes_on_the_results": {"warnings": ["Alone, the slab of Si₃N₄ has states deep in its gap, as a face that isn't fully reconstructed does. Its bare levels, the dipole and the work may therefore be far from a real surface's, and so may the line-up where the crystals hardly bond."]}, "run_times": ["structure search with the learned potential PET-MAD and D3 (252 atoms): 968 s on 16 vCPUs (AMD EPYC).", "r²SCAN+rVV10 potentials and edges of a bulk crystal in our DFT code, 2 runs (2 to 14 atoms): 4 to 7 s each on 16 vCPUs (AMD EPYC).", "HSE06 band edges of a bulk crystal in our DFT code, 2 runs (2 to 14 atoms): 5 to 12 s each on 16 vCPUs (AMD EPYC).", "r²SCAN+rVV10 relaxation of a slab in our DFT code (252 atoms): 3,592 s on 16 vCPUs (Intel Xeon).", "r²SCAN+rVV10 single point of a slab in our DFT code (252 atoms): 1,717 s on 16 vCPUs (AMD EPYC).", "r²SCAN+rVV10 relaxation of a slab in our DFT code, 2 runs (84 to 168 atoms): 65 to 145 s each on 16 vCPUs (AMD EPYC, Intel Xeon).", "r²SCAN+rVV10 single point of a slab in our DFT code, 2 runs (84 to 168 atoms): 25 to 60 s each on 16 vCPUs (AMD EPYC).", "r²SCAN+rVV10 single point of a slab in our DFT code, 2 runs (252 atoms): 384 to 392 s each on 16 vCPUs (Intel Xeon).", "r²SCAN+rVV10 single point of a slab in our DFT code, 2 runs (84 to 168 atoms): 85 to 132 s each on 8 vCPUs (Intel Xeon).", "potentials and band edges of a bulk crystal in our DFT code, in r²SCAN+rVV10, 2 runs (2 to 14 atoms): 5 to 10 s each on 16 vCPUs (AMD EPYC, Intel Xeon).", "r²SCAN+rVV10 relaxation of a slab in our DFT code (252 atoms): 223 s on 32 vCPUs (Intel Xeon).", "HSE06 band edges of Si₃N₄, at listed points and over the zone, in our DFT code (14 atoms): 13 s on 16 vCPUs (Intel Xeon).", "HSE06 band edges of BaO, at listed points and over the zone, in our DFT code (2 atoms): 8 s on 16 vCPUs (AMD EPYC)."]}